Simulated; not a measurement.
{"film": "amorphous In–Ga–Zn oxide (In:Ga:Zn = 4:1:1)", "defect": "one added Cl", "series": "Added Cl atoms in amorphous In–Ga–Zn oxide (In:Ga:Zn = 4:1:1), from site to site", "method": "Plane-wave PAW DFT in our DFT code, at the one k-point (¼, ¼, ¼) and at the film's own fixed lattice. r²SCAN found the structures, with the middle of a smooth cutoff at 330 eV in the searches and then at 540 eV. HSE06, DD-PBE0 and HISS are single points at those structures, at 510 eV. DD-PBE0 has 1/ε∞ = 0.257 of exact exchange, by the film's calculated ε∞, and HISS is a double range-separated hybrid. An even number of electrons was relaxed without spin, and then tested for a lower magnetic state in r²SCAN, but not in the hybrids. \"HSE06, relaxed\" is no single point, but has each structure converged again in HSE06. At each charge DFT relaxed starting structures about the site. Where a first round of those gave a form of the wanted sort, with an even number of electrons, a learned potential proposed more. The lowest form of that sort was taken, which needn't be the lowest in the cell. Where hops were searched, it then settled, step by step, into any lower minimum that it reaches with its charge kept, either over less than 0.2 eV or, if that minimum is no hop away, by a way no higher than its lowest hop. The film wasn't annealed about it. Only the ion Cl⁻ was searched, between the film's atoms or in the place of an O that it pushes out. The first starts lay within about 3.5 Å of the chosen O, and were followed wherever they relaxed to. A hop moves the defect by over 1.5 Å, or changes which anions are bonded to each other. It keeps its charge all the way, and in r²SCAN has a barrier back of at least 0.15 eV. Ways on which the charge leaves for a band weren't aimed at, and don't count. A move of under 2.5 Å counts only if the ion both loses a metal and gains one. Changing places with an O was hardly searched. A hop may only cross the void that it's in, and leaving that can take several times as much, so the lowest doesn't show how mobile it is. A hop's barrier is r²SCAN's highest saddle over the start, with no zero-point energy or correction for images. Where it has several, those within 0.1 eV of that one were tested too, and some lower ones, as where its prefactor is large. Its rate adds the waiting time over any of them that lengthens the wait by a quarter or more in some method. An untested one may still be the slowest. A rate is along that one way, and counts no time in any minimum but the start. A hop's end may fall further. A single hop may be undone, so these aren't the activation energies of diffusion. Climbing-image nudged elastic bands (NEBs) ran towards the likeliest neighbouring minima. A saddle was sought at each hump, and any that converged was relaxed down both sides, until saddles, or NEBs with no hump, joined the two ends, or a few rounds had run. The lowest hops found are given, with each sort of end in turn. Rates are from harmonic transition-state theory with quantum modes and no thermal expansion, times Skodje and Truhlar's tunnelling factor for a parabolic barrier. A prefactor is one saddle's rate divided by exp(−barrier/kT), so it includes the zero-point energy, which the barrier leaves out. Every method's rate has r²SCAN's prefactor, in which any other mode within 15 cm⁻¹ of zero counts as 15. The modes are the whole cell's, at the lower cutoff. Structures and charges are r²SCAN's. A way that was still unjoined after a few rounds of NEBs was dropped, unless those put it under every joined hop, in which case more were run. In, Ga and Zn count as bonded to O, F or N within 2.65, 2.35 and 2.5 Å, and to Cl within 0.35 more. Two anions are bonded within 2.1 Å, or 2.3 with Cl. A metal's count of O leaves out an added O₂. Its bond to O is broken or made if it passes that length by 0.15 Å on both sides.", "film's_making": "The film is modelled by 7 cubic, periodic and stoichiometric cells of 174 atoms, with no surface and no hydrogen of their own. A learned potential cooled each from a melt, at 10 K/ps from 1,900 to 700 K, at no pressure. 1 more of this film's cells was dropped for beginning to crystallise. r²SCAN relaxed the cells to zero pressure, though a cube keeps a shear stress of about 1 GPa, and aged them: it put a vacancy (neutral, and +2) or a proton at each O, or a hydride beside each metal atom, relaxed, undid that and relaxed again, and kept any form that was over 0.04 eV lower with no O–O or metal–metal bond. A wider search can still find lower ones. A sputtered or ALD film isn't made so, and its structure may differ.", "known_errors": "At 14 sites of seven such defects in two compositions, r²SCAN's search was repeated with about twice the starts and paths. Two, of F and Cl in an O's place, found lower starts and hadn't ended. Of the others' 14 lowest barriers, eight stayed within 0.05 eV, and six fell, by 3 to 23%, so a lower hop is often missed. Converged again in cells four times as large, in r²SCAN at the lower cutoff, 13 barriers moved by 0.06 eV (root mean square; 4% of their mean), and one of them by about 20%. Another, which moves 26 atoms, didn't converge there. At the same structures, 94 r²SCAN barriers, none of them O₂'s, differed in VASP by 0.05 eV (root mean square; 4% of their mean), and the oxide ion's by 9%. Against the RPA at the same structures, 131 barriers of F, Cl, N₂ and the oxide ion differed by 8% in r²SCAN, 4% in HSE06, 5% in DD-PBE0 and 14% in HISS (root mean squares, over their mean of 1.3 eV). These defects' prefactors weren't tested, and nor was the harmonic approximation.", "lab_check": "We know of no measured barrier or rate that is surely this defect's, so these values are unchecked.", "cell": {"atoms": "In48 Ga12 Zn12 O102", "side_Å": 13.17, "film's_density_g/cm³": 6.37}, "site": "cell 5, site 103, an O that was chosen at random, apart from its cell's others", "charges": [{"charge": "−1", "start": {"it_is": "a chloride ion", "its_anions": [{"atom": "Cl", "its_metals_(and_how_many_O_each_has)": "Ga at 2.57 Å (4 O), Zn at 2.72 Å (4 O), Zn at 2.82 Å (4 O), In at 2.82 Å (5 O)", "Bader_charge_e": -0.71}]}, "search": "21 relaxations at neighbouring places, 42 NEBs and 20 saddles, some of which may be the same", "hops": [{"hop": "Cl moves to another place", "its_move_Å": 3.78, "its_metals": {"kept": "InGa", "lost": "Zn2", "gained": "InZn"}, "saddles_on_the_way": 1, "film's_change": {"furthest_move": "Cl by 3.78 Å", "move_over_0.5_Å": "1 Cl and 3 O", "bonds_broken": "2 In–O and 2 Zn–O", "bonds_made": "1 In–O"}, "saddle": {"its_unstable_mode_moves_most": "O", "its_anions": [{"atom": "Cl", "its_metals_(and_how_many_O_each_has)": "Zn at 2.28 Å (4 O), In at 2.59 Å (4 O), In at 2.84 Å (5 O)", "Bader_charge_e": -0.68}], "moving_O's_metals": "In at 2.05 Å (6 O), In at 2.09 Å (5 O), Zn at 2.14 Å (6 O)", "atoms_within_3.5_Å_of_the_moving_O_xyz": "O 0.00 0.00 0.00; In -0.07 1.32 1.57; In -0.45 1.34 -1.54; Zn -0.16 -1.79 -1.16; Ga -2.22 -0.97 1.14; O -1.20 -0.50 -2.38; In 2.43 -1.11 1.01; O 1.29 -2.55 -0.01; O -0.72 -0.84 2.66; O -1.53 -2.45 0.29; O 0.02 2.91 -0.21; O 1.83 0.76 2.23; O -2.26 1.00 1.81; O 1.04 1.26 -3.02", "imaginary_wavenumber_cm⁻¹": 106}, "end": {"it_is": "a chloride ion", "its_anions": [{"atom": "Cl", "its_metals_(and_how_many_O_each_has)": "Zn at 2.25 Å (4 O), Ga at 2.68 Å (4 O), In at 2.71 Å (5 O), In at 2.73 Å (5 O)", "Bader_charge_e": -0.68}]}, "end_over_the_start_eV": {"r²SCAN": 1.14, "HSE06": 1.0, "DD-PBE0": 0.98, "HISS": 0.8, "HSE06, relaxed": 0.99}, "barrier_eV": {"r²SCAN": 2.08, "HSE06": 1.85, "DD-PBE0": 1.84, "HISS": 1.62, "HSE06, relaxed": 1.85}, "barrier's_range_across_methods": {"eV": 0.46, "percent_of_their_mean": 25}, "repeats": [{"method": "Exact exchange with RPA correlation in our DFT code, on r²SCAN's orbitals, with a screening cutoff of 200 eV and at the same k-point and structures. The program warns of so coarse a mesh, but in one InGaZnO₄ cell a 2×2×2 one moved a level and two barriers of vacancies or H by under 0.01 eV (about 1% of a barrier).", "barrier_eV": 1.87}], "zero-point_change_eV": 0.09, "rates": {"100 °C": {"prefactor_THz": 0.19, "log10_of_the_rate_per_second": {"r²SCAN": -16.8, "HSE06": -13.8, "DD-PBE0": -13.6, "HISS": -10.6, "HSE06, relaxed": -13.7}, "range_in_decades": 6.2}, "250 °C": {"prefactor_THz": 0.3, "log10_of_the_rate_per_second": {"r²SCAN": -8.5, "HSE06": -6.4, "DD-PBE0": -6.3, "HISS": -4.1, "HSE06, relaxed": -6.3}, "range_in_decades": 4.4}, "400 °C": {"prefactor_THz": 0.37, "log10_of_the_rate_per_second": {"r²SCAN": -4.0, "HSE06": -2.3, "DD-PBE0": -2.2, "HISS": -0.6, "HSE06, relaxed": -2.3}, "range_in_decades": 3.4}}}, {"hop": "Cl moves to another place", "its_move_Å": 3.42, "its_metals": {"kept": "Zn", "lost": "InGaZn", "gained": "In2Zn"}, "saddles_on_the_way": 3, "film's_change": {"furthest_move": "Cl by 3.42 Å", "move_over_0.5_Å": "1 Cl and 5 O", "bonds_broken": "5 In–O, 1 Ga–O and 2 Zn–O", "bonds_made": "2 In–O"}, "saddle": {"its_unstable_mode_moves_most": "O", "its_anions": [{"atom": "Cl", "its_metals_(and_how_many_O_each_has)": "Zn at 2.61 Å (4 O), In at 2.65 Å (4 O), In at 2.97 Å (5 O)", "Bader_charge_e": -0.69}], "moving_O's_metals": "In at 1.94 Å (5 O), In at 2.01 Å (6 O)", "atoms_within_3.5_Å_of_the_moving_O_xyz": "O 0.00 0.00 0.00; In -0.11 -1.42 1.32; In 0.56 0.29 -1.91; O -0.67 2.12 -1.72; O -1.02 -1.16 -2.55; O 1.67 2.44 0.55; Zn 1.96 1.13 1.98; O 0.90 -0.24 2.87; O -2.01 -0.97 2.04; O 1.63 -1.63 -2.10; In -2.69 -0.53 -1.61; O -1.69 2.45 1.43; In -2.98 0.70 1.45; O 2.46 1.21 -2.02; O -0.54 -3.39 -0.11", "imaginary_wavenumber_cm⁻¹": 154}, "end": {"it_is": "a chloride ion", "its_anions": [{"atom": "Cl", "its_metals_(and_how_many_O_each_has)": "In at 2.38 Å (4 O), Zn at 2.41 Å (4 O), In at 2.58 Å (4 O), Zn at 2.84 Å (4 O)", "Bader_charge_e": -0.65}]}, "end_over_the_start_eV": {"r²SCAN": 1.23, "HSE06": 1.06, "DD-PBE0": 1.05, "HISS": 0.82}, "barrier_eV": {"r²SCAN": 2.31, "HSE06": 2.22, "DD-PBE0": 2.22, "HISS": 2.11, "HSE06, relaxed": 2.21}, "barrier's_range_across_methods": {"eV": 0.19, "percent_of_their_mean": 9}, "zero-point_change_eV": 0.08, "rates": {"100 °C": {"prefactor_THz": 0.58, "log10_of_the_rate_per_second": {"r²SCAN": -19.4, "HSE06": -18.2, "DD-PBE0": -18.2, "HISS": -16.8, "HSE06, relaxed": -18.1}, "range_in_decades": 2.6}, "250 °C": {"prefactor_THz": 0.91, "log10_of_the_rate_per_second": {"r²SCAN": -10.3, "HSE06": -9.4, "DD-PBE0": -9.4, "HISS": -8.4, "HSE06, relaxed": -9.3}, "range_in_decades": 1.9}, "400 °C": {"prefactor_THz": 1.1, "log10_of_the_rate_per_second": {"r²SCAN": -5.2, "HSE06": -4.6, "DD-PBE0": -4.5, "HISS": -3.8, "HSE06, relaxed": -4.5}, "range_in_decades": 1.5}}, "notes": ["At the end, relaxing in HSE06 led to another structure, with a move of 0.7 Å, so that has no value."]}], "barriers_of_the_other_hops_that_were_found,_in_r²SCAN_at_the_lower_cutoff_eV": [2.5, 2.7]}], "note_on_the_runs": "A run of rough relaxations has up to four, with the time of all and the steps of the longest.", "run_times": ["rough r²SCAN relaxations of a search, in our DFT code, 6 runs (175 atoms): 198 to 2,310 s each on 4 vCPUs (AMD EPYC, Intel Xeon).", "rough r²SCAN bands, with their saddles and descents, in our DFT code, 42 runs (175 atoms): 465 to 5,889 s each on 4 vCPUs (AMD EPYC, Intel Xeon).", "r²SCAN saddle search and single point, in our DFT code, 2 runs (175 atoms): 703 to 1,346 s each on 8 vCPUs (Intel Xeon).", "single points in HSE06, DD-PBE0, HISS, with the search for lower states, in our DFT code, 2 runs (175 atoms): 45 to 46 s each on one H100.", "HSE06 saddle search and single point, in our DFT code (175 atoms): 37 s on one H100.", "r²SCAN relaxation and single point, in our DFT code, 2 runs (175 atoms): 273 to 649 s each on 8 vCPUs (AMD EPYC, Intel Xeon).", "HSE06 relaxation and single point, in our DFT code, 2 runs (175 atoms): 24 to 44 s each on one H100.", "the whole cell's rough r²SCAN force constants, by finite differences, in our DFT code, 3 runs (175 atoms): 187 to 238 s each on one H100.", "single points in HSE06, DD-PBE0, HISS, with the search for lower states, in our DFT code, 2 runs (175 atoms): 882 to 1,156 s each on 16 vCPUs (AMD EPYC, Intel Xeon).", "HSE06 saddle search and single point, in our DFT code (175 atoms): 2,596 s on 16 vCPUs (Intel Xeon).", "single point with r²SCAN, then the RPA, in our DFT code, 2 runs (175 atoms): 321 to 334 s each on one H100."]}